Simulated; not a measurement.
{"property": "how strain changes a point defect's energies", "host": "bixbyite In2O3", "formula": "In2O3", "defect": "C on a site of O paired with a vacancy of O", "symbol": "C_O–v_O", "method": "Plane-wave PAW DFT, in a supercell of 160 sites with one k-point away from Γ, Gaussian smearing of 0.01 eV and no symmetry, at 0 K and without vibrations, dispersion or spin–orbit coupling. Each charge starts from its own lowest site, structure and spin, which a search of many sites, rebonded shapes and random moves had found in r²SCAN and HSE06, without strain and with an older build. HSE06 relaxed the atoms to 0.005 eV/Å without strain, and to 0.01 at each strain of the series. DD-r²SCAN and r²SCAN each moved the atoms again, without strain. Each method has its own lattice and elastic constants, and its cutoff's middle is 510 eV in HSE06, 570 eV in DD-r²SCAN and 570 eV in r²SCAN. DD-r²SCAN is a dielectric-dependent global hybrid on r²SCAN, whose 23.2% of exact exchange is the inverse of r²SCAN's optical permittivity. Each relaxed cell was searched for lower electronic states. A strained one starts from the unstrained structure and magnetic order, so another form may come lower under strain. Dipoles come from the stress less the perfect supercell's, averaged over the defect's own symmetry.", "known_error": "Against measurements, and as a share of their mean size, HSE06 missed the volumes of 12 dopants in Si, Ge, GaAs and diamond by 20% on average, the pressure shifts of 16 levels in Si, Ge, GaAs and InP by 19%, and the traceless dipoles of 6 defects in Si and diamond by 26%, with every clear sign right. Most of those levels' shifts are largely the band's own. No other host was checked, and so no oxide or nitride.", "definitions": "Strain and stress are positive in tension. The conventional cell's a lies along x and its b in the plane of x and y, and tensors are listed as xx, yy, zz, yz, xz and xy. The elastic dipole is minus the formation energy's slope in the strain, with the atoms' chemical potentials fixed. The relaxation volume is that energy's slope in the pressure, where 1 Å³ is 6.24 meV/GPa. It's the crystal's change of volume at a fixed number of sites. An atom's listed neighbours are only its nearest, and may leave out bonds that are over about a tenth longer. So these volumes and the series leave out the new site that a vacancy's atom may take elsewhere, which its formation volume and enthalpy would include. Under biaxial strain the crystal is a film on the named plane with a free face, and under uniaxial stress a bar along the named direction with free sides, both by linear elasticity. Slopes are for the printed orientation under each equivalent plane or direction. The series takes at each sign the one that lowers the energy most, as if the defect could turn. The values hold only for the printed form and its copies under the host's symmetry. Any form on an unlike site or along an unlike bond wasn't strained, though it can lie close in energy and have slopes of the other sign.", "notes": ["By the search it can also take the charge +4, +6 and +8, at which it wasn't strained."], "host_crystal": {"space_group": "Ia-3", "a_b_c_Å": {"HSE06": [10.139, 10.139, 10.139], "DD-r²SCAN": [10.079, 10.079, 10.079], "r²SCAN": [10.157, 10.157, 10.157]}, "volume_per_atom_Å3": {"HSE06": 13.03, "DD-r²SCAN": 12.8, "r²SCAN": 13.1}, "bulk_modulus_GPa": {"HSE06": 171, "DD-r²SCAN": 186, "r²SCAN": 169}, "elastic_constants_in_HSE06_GPa": {"C11": 260, "C12": 127, "C44": 67}, "band_gap_eV": {"HSE06": 2.64, "DD-r²SCAN": 3.67, "r²SCAN": 1.67}, "gap_under_pressure_meV_per_GPa": {"HSE06": 37.1, "DD-r²SCAN": 35.6, "r²SCAN": 33.7}}, "states": [{"charge": 0, "net_spin_μB": 0, "structure_in_HSE06": {"point_group_within_0.1_Å": "1", "in_words": "One C has 4 In at 2.11 to 2.20 Å, and lies 0.23 Å from a site of O, which in the perfect crystal has 4 neighbours at a mean 2.18 Å. A site of O, which in the perfect crystal has 4 neighbours at a mean 2.18 Å, is empty, with 4 In at 2.26 to 2.45 Å from its middle.", "nearest_atoms_Å": ["C 0.22 1.27 0.03", "In -1.21 0.37 -1.23", "In 1.09 0.00 1.46", "In 1.33 2.38 -1.45", "In -1.13 2.40 1.35", "In -1.23 -2.70 1.55", "In 1.54 -2.74 -0.87"]}, "Bader_charges_and_volumes_in_HSE06": "C -1.42 e and 16.5 Å³; the perfect host's In +1.97 e and 12.1 Å³; the perfect host's O -1.32 e and 13.6 Å³", "elastic_dipole_eV": {"HSE06": [11.8, 6.5, 10.3, -0.7, -0.6, -0.8], "DD-r²SCAN": [12.3, 6.6, 10.8, -0.8, -0.8, -0.7], "r²SCAN": [11.2, 6.0, 9.9, -0.6, -0.7, -0.6]}, "relaxation_volume_Å3": {"HSE06": 8.9, "DD-r²SCAN": 8.5, "r²SCAN": 8.6}, "slopes_of_the_formation_energy": {"meV_per_%_of_biaxial_strain": {"(0 0 1)": {"HSE06": -82, "DD-r²SCAN": -79, "r²SCAN": -73}, "(0 1 0)": {"HSE06": -157, "DD-r²SCAN": -165, "r²SCAN": -151}, "(1 0 0)": {"HSE06": -53, "DD-r²SCAN": -50, "r²SCAN": -48}}, "meV_per_%_of_strain_under_uniaxial_stress": {"[1 1 0]": {"HSE06": -17, "DD-r²SCAN": -19, "r²SCAN": -17}, "[1 -1 0]": {"HSE06": -39, "DD-r²SCAN": -36, "r²SCAN": -33}, "[1 0 -1]": {"HSE06": -61, "DD-r²SCAN": -67, "r²SCAN": -60}, "[1 0 1]": {"HSE06": -45, "DD-r²SCAN": -47, "r²SCAN": -43}, "[0 1 -1]": {"HSE06": -28, "DD-r²SCAN": -27, "r²SCAN": -24}, "[0 1 1]": {"HSE06": -8, "DD-r²SCAN": -7, "r²SCAN": -9}}}}], "agreement_of_the_methods": "Each of the defect's volumes and slopes has 3 methods. Of the 10 that aren't close to zero, they agree on every sign, and their range is a median 10% of the largest size.", "series_in_HSE06": {"hydrostatic_pressure": {"volume_change_%": [-1.5, 0.0, 1.5], "pressure_GPa": [2.66, 0.0, -2.47], "band_gap_eV": [2.734, 2.637, 2.543], "charge_0": {"change_in_formation_energy_meV": [139, 0, -145], "mean_distance_from_C_to_its_4_nearest_In_Å": [2.133, 2.144, 2.155], "mean_distance_from_an_empty_site_of_O_to_its_neighbours_Å": [2.334, 2.354, 2.374]}}, "biaxial_strain_on_(0 0 1)_unless_another_is_named": {"strain_%": [-2.0, -1.0, 0.0, 1.0, 2.0], "stress_GPa": [-5.54, -2.7, 0.0, 2.56, 4.99], "volume_change_per_unit_strain": 1.02, "band_gap_eV": [2.72, 2.685, 2.637, 2.558, 2.467], "charge_0": {"plane": ["(1 0 0)", "(1 0 0)", null, "(0 1 0)", "(0 1 0)"], "change_in_formation_energy_meV": [68, 43, 0, -165, -345], "mean_distance_from_C_to_its_4_nearest_In_Å": [2.128, 2.136, 2.144, 2.154, 2.164], "mean_distance_from_an_empty_site_of_O_to_its_neighbours_Å": [2.322, 2.338, 2.354, 2.361, 2.369]}}, "uniaxial_stress_along_[1 1 0]_unless_another_is_named": {"strain_%": [-1.0, 0.0, 1.0], "stress_GPa": [-1.81, 0.0, 1.74], "volume_change_per_unit_strain": 0.35, "band_gap_eV": [2.654, 2.637, 2.612], "charge_0": {"direction": ["[0 1 1]", null, "[1 0 -1]"], "change_in_formation_energy_meV": [6, 0, -62], "mean_distance_from_C_to_its_4_nearest_In_Å": [2.142, 2.144, 2.148], "mean_distance_from_an_empty_site_of_O_to_its_neighbours_Å": [2.353, 2.354, 2.355]}}}, "run_times": ["HSE06 relaxation and search for lower states of the perfect supercell, in the DFT code (160 atoms): 33 s on one H200.", "HSE06 relaxation and search for lower states, in the DFT code (159 atoms): 31 s on one H200.", "HSE06 relaxations and searches for lower states under strain of the perfect supercell, in the DFT code (160 atoms): 53 s on one H100.", "HSE06 relaxations and searches for lower states under strain of the perfect supercell, in the DFT code, 4 runs (160 atoms): 56 to 111 s each on one H200.", "HSE06 relaxations and searches for lower states under strain, in the DFT code (159 atoms): 210 s on one H200.", "DD-r²SCAN relaxation and search for lower states of the perfect supercell, in the DFT code (160 atoms): 50 s on one H100.", "DD-r²SCAN relaxation and search for lower states, in the DFT code (159 atoms): 42 s on one H200.", "r²SCAN relaxation and search for lower states of the perfect supercell, in the DFT code (160 atoms): 91 s on 16 vCPUs (AMD EPYC).", "r²SCAN relaxation and search for lower states, in the DFT code (159 atoms): 150 s on 16 vCPUs (Intel Xeon)."]}